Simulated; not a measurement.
{"title": "O dissolved in Ti₂AlN, between its sites and at its vacancies", "series": ["Light impurities in Ti₂AlN, at Al vacancies", "Light impurities in Ti₂AlN, at N vacancies", "Light impurities in Ti₂AlN, at Ti vacancies", "Light impurities in Ti₂AlN, between the sites", "O in conducting nitrides, at vacancies", "O in conducting nitrides, between the sites"], "method": "Plane-wave PAW DFT in VASP 6.6.1, in a neutral periodic cell of the ideal crystal, of fixed size, with no spin–orbit coupling. The supercells have no spin, though PBEsol tested the guest's main structures for a moment. The learned potentials PET-OMat-S 1.0 and PET-MAD-S 1.6 proposed structures and shaped the optimiser's steps, and give none of the values. r²SCAN relaxed them with quicker settings: a coarse 2×2×2 k-mesh, a smearing of 0.2 eV, a cutoff of 400 eV, and softer PAW datasets, some with fewer semicore shells. Those also gave the guest's force constants, by central differences with the host held still. Its final energies are single points at 500 eV, with the recommended or harder datasets, on a 5×5×4 mesh in the coarse mesh's density (Harris's energy), extrapolated from a smearing of 0.1 eV to none. For those each structure was given any symmetry that it had within 0.1 Å, and stretched to those datasets' lattice, which was relaxed at 800 eV. r²SCAN+rVV10, PBEsol and RPBE gave single points at those structures on the coarse mesh, stretched to each one's own lattice (for r²SCAN+rVV10 only to first order, by the pressure), and take r²SCAN's correction for the mesh and its force constants. Each relaxed its own gases and elements.", "search": "Each potential relaxed the guest from starts all over the crystal and within 2.8 Å of each vacancy, and shook the lowest forms. Forms with a neighbour of another element in the vacancy, and the guest at that neighbour's site, were also sought. r²SCAN screened the unlike low ones by single points, and relaxed the likeliest. A lower form can be missed, and the guest meets no other defect or guest. Twenty random cases were searched again, harder and from another seed but with the same potentials. They gave no lower interstitial, and one trap that was 0.04 eV lower. ", "definitions": "A solution energy is that of putting one guest atom in the crystal, in the lowest form found, and is positive where that costs energy. It's static unless it has the zero-point energies, of the guest and the gas alone. At a vacancy the guest may take the empty site or lie beside it, and the removed atom joins its own pure element (face-centred cubic Al; N₂ gas; hexagonal close-packed Ti), so those energies are lower in a crystal that is poor in that element, and the sites are not for one equilibrium. A binding energy is that gained when an interstitial guest meets a vacancy that is already there. A solubility is the guests per host atom in equilibrium with 1 bar of each named gas, for an ideal gas and guests that don't meet. Above about −2 it only says how far the guest's activity must fall for the solution to be dilute, and any compound that the guest forms with the host would cap it. Values at a temperature count the guest's own harmonic vibrations and its equivalent places, but not the host's vibrations, expansion, melting or changes of phase, which can be worth a decade or two. A relaxation volume is the defect's swelling of the crystal at a fixed shape: the rise in the cell's pressure times its volume, over the bulk modulus for an even scaling of the perfect crystal. A free crystal's can differ much where the crystal is anisotropic or its atoms shift under pressure, and a small one even in sign. The strain energy is roughly what the even swelling would release, and hasn't been taken off.", "known_errors": "We found no sound measurement for this sort of guest and host, so these values are unchecked. In tests, a still finer mesh moved solution and binding energies by up to 0.07 eV (6%) in eight cases, harder datasets at 600 eV by up to 0.04 eV (1%) in six, and a self-consistent density moved five solution energies by up to 0.03 eV (1%). Seventeen metals' vacancies were within 3% of a second program's. The fine mesh's own correction can be 0.6 eV (20 to 60%), so the other methods, which borrow it, aren't wholly independent. The cell's size wasn't tested. Relaxation volumes come from the coarse mesh, and were up to 12% off for five interstitials, and probably about 20% for copper's vacancy, though one doubtful test gave 50%.", "host": {"name": "Ti₂AlN", "structure": "layered MAX phase", "space_group": "P6_3/mmc (194)", "r²SCAN lattice constants, Å": [2.98, 2.98, 13.623], "r²SCAN bulk modulus, under a uniform stretch with no relaxation, GPa": 186, "supercell": "128 sites, about 12 Å or more from their images", "formation energy, eV per atom": {"r²SCAN": -1.29, "r²SCAN+rVV10": -1.32, "PBEsol": -1.29, "RPBE": -1.06}, "r²SCAN mean Bader charges, e": {"Ti": 1.35, "Al": -0.84, "N": -1.85}}, "forms": {"as an interstitial": {"solution energy, eV": {"from O₂ gas": {"static": {"r²SCAN": -3.78, "r²SCAN+rVV10": -3.9, "PBEsol": -3.61, "RPBE": -3.03}, "with zero-point energies": {"r²SCAN": -3.75, "r²SCAN+rVV10": -3.87, "PBEsol": -3.57, "RPBE": -2.99}}, "from H₂O, leaving H₂": {"static": {"r²SCAN": -1.29, "r²SCAN+rVV10": -1.41, "PBEsol": -0.97, "RPBE": -0.66}, "with zero-point energies": {"r²SCAN": -1.52, "r²SCAN+rVV10": -1.63, "PBEsol": -1.19, "RPBE": -0.87}}}, "agreement": "r²SCAN, r²SCAN+rVV10, PBEsol and RPBE put the static solution energy from O₂ gas from -3.90 to -3.03 eV, a spread of 23% of r²SCAN's value.", "log₁₀ of the solubility in this form": {"under O₂": {"100 °C": {"r²SCAN": 45.5, "r²SCAN+rVV10": 47.1, "PBEsol": 43.2, "RPBE": 35.3}, "400 °C": {"r²SCAN": 22.9, "r²SCAN+rVV10": 23.8, "PBEsol": 21.6, "RPBE": 17.2}, "800 °C": {"r²SCAN": 12.5, "r²SCAN+rVV10": 13.0, "PBEsol": 11.6, "RPBE": 8.9}}, "under H₂O and H₂": {"100 °C": {"r²SCAN": 17.3, "r²SCAN+rVV10": 18.8, "PBEsol": 12.8, "RPBE": 8.6}, "400 °C": {"r²SCAN": 8.4, "r²SCAN+rVV10": 9.2, "PBEsol": 5.9, "RPBE": 3.6}, "800 °C": {"r²SCAN": 4.4, "r²SCAN+rVV10": 5.0, "PBEsol": 2.9, "RPBE": 1.4}}}, "r²SCAN's lowest form": {"form": "The guest lies 1.72 Å from the nearest site, which is one of Al.", "guest's nearest atoms' distances, Å": {"Al": [1.9, 1.9, 1.9], "Ti": [2.15, 2.15]}, "guest's Bader charge, e": -1.78, "guest's Bader volume, Å³": 11.8, "quanta of the guest's vibrations, meV": [48, 58, 58], "relaxation volume, Å³": 2.3, "strain energy of the fixed cell, eV": 0.0, "atoms around the guest (x y z from it, Å)": "Al 0.00 1.90 0.00; Al -1.64 -0.95 0.00; Al 1.64 -0.95 0.00; Ti 0.00 0.00 2.15; Ti 0.00 0.00 -2.15; Al -2.98 1.72 0.00; Al 0.00 -3.44 0.00; Al 2.98 1.72 0.00"}}, "at the Al vacancy": {"lone vacancy's formation energy, eV": {"r²SCAN": 3.31, "r²SCAN+rVV10": 3.41, "PBEsol": 3.18, "RPBE": 2.96}, "solution energy, with the making of the vacancy, eV": {"from O₂ gas": {"static": {"r²SCAN": -1.18, "r²SCAN+rVV10": -1.2, "PBEsol": -1.09, "RPBE": -0.82}, "with zero-point energies": {"r²SCAN": -1.15, "r²SCAN+rVV10": -1.17, "PBEsol": -1.06, "RPBE": -0.79}}, "from H₂O, leaving H₂": {"static": {"r²SCAN": 1.31, "r²SCAN+rVV10": 1.28, "PBEsol": 1.55, "RPBE": 1.54}, "with zero-point energies": {"r²SCAN": 1.08, "r²SCAN+rVV10": 1.06, "PBEsol": 1.33, "RPBE": 1.33}}}, "binding energy, eV": {"static": {"r²SCAN": 0.71, "r²SCAN+rVV10": 0.72, "PBEsol": 0.67, "RPBE": 0.75}, "with zero-point energies": {"r²SCAN": 0.71, "r²SCAN+rVV10": 0.72, "PBEsol": 0.67, "RPBE": 0.76}}, "agreement": "r²SCAN, r²SCAN+rVV10, PBEsol and RPBE put the static binding energy from 0.67 to 0.75 eV, a spread of 11% of r²SCAN's value.", "log₁₀ of the vacancies per host atom that would trap half of the guests": {"100 °C": {"r²SCAN": -10.6, "r²SCAN+rVV10": -10.6, "PBEsol": -10.0, "RPBE": -11.1}, "400 °C": {"r²SCAN": -6.3, "r²SCAN+rVV10": -6.3, "PBEsol": -5.9, "RPBE": -6.6}, "800 °C": {"r²SCAN": -4.3, "r²SCAN+rVV10": -4.3, "PBEsol": -4.1, "RPBE": -4.5}}, "in r²SCAN": {"form": "The guest lies 1.2 Å from the nearest site, which is one of Al. Site with no atom of its own within 0.7 Å: Al (1.2 Å from the guest).", "guest's nearest atoms' distances, Å": {"Ti": [1.95, 1.95, 1.95]}, "guest's Bader charge, e": -1.24, "guest's Bader volume, Å³": 12.3, "quanta of the guest's vibrations, meV": [50, 50, 59], "relaxation volume, Å³": 2.2, "strain energy of the fixed cell, eV": 0.0, "atoms around the guest (x y z from it, Å)": "Ti -1.44 -0.83 1.01; Ti 0.00 1.67 1.01; Ti 1.44 -0.83 1.01; N 1.50 0.86 2.20; N 0.00 -1.73 2.20; N -1.50 0.86 2.20; Al -1.51 -2.61 -1.22; Al 1.51 2.61 -1.22; Al -3.01 0.00 -1.22; Al -1.51 2.61 -1.22; Al 3.01 0.00 -1.22; Al 1.51 -2.61 -1.22; Ti 0.00 0.00 3.38"}}, "at the N vacancy": {"lone vacancy's formation energy, eV": {"r²SCAN": 5.0, "r²SCAN+rVV10": 5.17, "PBEsol": 5.06, "RPBE": 4.12}, "solution energy, with the making of the vacancy, eV": {"from O₂ gas": {"static": {"r²SCAN": -1.25, "r²SCAN+rVV10": -1.24, "PBEsol": -1.1, "RPBE": -1.16}, "with zero-point energies": {"r²SCAN": -1.21, "r²SCAN+rVV10": -1.2, "PBEsol": -1.06, "RPBE": -1.12}}, "from H₂O, leaving H₂": {"static": {"r²SCAN": 1.24, "r²SCAN+rVV10": 1.25, "PBEsol": 1.54, "RPBE": 1.21}, "with zero-point energies": {"r²SCAN": 1.02, "r²SCAN+rVV10": 1.03, "PBEsol": 1.32, "RPBE": 1.0}}}, "binding energy, eV": {"static": {"r²SCAN": 2.46, "r²SCAN+rVV10": 2.51, "PBEsol": 2.55, "RPBE": 2.24}, "with zero-point energies": {"r²SCAN": 2.46, "r²SCAN+rVV10": 2.51, "PBEsol": 2.55, "RPBE": 2.24}}, "agreement": "r²SCAN, r²SCAN+rVV10, PBEsol and RPBE put the static binding energy from 2.24 to 2.55 eV, a spread of 13% of r²SCAN's value.", "log₁₀ of the vacancies per host atom that would trap half of the guests": {"100 °C": {"r²SCAN": -33.8, "r²SCAN+rVV10": -34.5, "PBEsol": -35.0, "RPBE": -30.8}, "400 °C": {"r²SCAN": -19.0, "r²SCAN+rVV10": -19.4, "PBEsol": -19.7, "RPBE": -17.3}, "800 °C": {"r²SCAN": -12.1, "r²SCAN+rVV10": -12.3, "PBEsol": -12.5, "RPBE": -11.1}}, "in r²SCAN": {"form": "The guest is on a site of N, 0.0 Å from its centre.", "guest's nearest atoms' distances, Å": {"Ti": [2.11, 2.11, 2.11, 2.11, 2.11, 2.11]}, "guest's Bader charge, e": -1.46, "guest's Bader volume, Å³": 9.9, "quanta of the guest's vibrations, meV": [52, 59, 59], "relaxation volume, Å³": -1.0, "strain energy of the fixed cell, eV": 0.0, "atoms around the guest (x y z from it, Å)": "Ti -1.51 0.87 -1.19; Ti 0.00 -1.74 -1.19; Ti 1.51 0.87 -1.19; Ti -1.51 -0.87 1.19; Ti 0.00 1.74 1.19; Ti 1.51 -0.87 1.19; N -1.49 -2.57 0.00; N 1.49 2.57 0.00; N -2.97 0.00 0.00; N -1.49 2.57 0.00; N 2.97 0.00 0.00; N 1.49 -2.57 0.00"}}, "at the Ti vacancy": {"lone vacancy's formation energy, eV": {"r²SCAN": 3.65, "r²SCAN+rVV10": 3.79, "PBEsol": 3.81, "RPBE": 3.25}, "solution energy, with the making of the vacancy, eV": {"from O₂ gas": {"static": {"r²SCAN": -0.33, "r²SCAN+rVV10": -0.28, "PBEsol": 0.07, "RPBE": -0.03}, "with zero-point energies": {"r²SCAN": -0.29, "r²SCAN+rVV10": -0.24, "PBEsol": 0.11, "RPBE": 0.01}}, "from H₂O, leaving H₂": {"static": {"r²SCAN": 2.16, "r²SCAN+rVV10": 2.21, "PBEsol": 2.71, "RPBE": 2.34}, "with zero-point energies": {"r²SCAN": 1.95, "r²SCAN+rVV10": 2.0, "PBEsol": 2.5, "RPBE": 2.13}}}, "binding energy, eV": {"static": {"r²SCAN": 0.2, "r²SCAN+rVV10": 0.17, "PBEsol": 0.13, "RPBE": 0.25}, "with zero-point energies": {"r²SCAN": 0.19, "r²SCAN+rVV10": 0.16, "PBEsol": 0.12, "RPBE": 0.25}}, "agreement": "r²SCAN, r²SCAN+rVV10, PBEsol and RPBE put the static binding energy from 0.13 to 0.25 eV, a spread of 60% of r²SCAN's value.", "log₁₀ of the vacancies per host atom that would trap half of the guests": {"100 °C": {"r²SCAN": -3.2, "r²SCAN+rVV10": -2.8, "PBEsol": -2.3, "RPBE": -3.9}, "400 °C": {"r²SCAN": -2.0, "r²SCAN+rVV10": -1.8, "PBEsol": -1.5, "RPBE": -2.4}, "800 °C": {"r²SCAN": -1.5, "r²SCAN+rVV10": -1.3, "PBEsol": -1.1, "RPBE": -1.7}}, "in r²SCAN": {"form": "The guest lies 1.72 Å from the nearest site, which is one of Al. Site with no atom of its own within 0.7 Å: Ti (2.3 Å from the guest).", "guest's nearest atoms' distances, Å": {"Al": [1.84, 1.84, 1.84], "Ti": [2.1]}, "guest's Bader charge, e": -1.76, "guest's Bader volume, Å³": 13.6, "quanta of the guest's vibrations, meV": [42, 67, 67], "relaxation volume, Å³": 3.3, "strain energy of the fixed cell, eV": 0.0, "atoms around the guest (x y z from it, Å)": "Al 1.60 0.92 0.08; Al 0.00 -1.84 0.08; Al -1.60 0.92 0.08; Ti 0.00 0.00 -2.10; Al -2.97 -1.72 0.07; Al 0.00 3.43 0.07; Al 2.97 -1.72 0.07; Ti -1.49 -2.59 -2.19"}}}, "run_times": ["a perfect crystal, relaxed in r²SCAN in VASP, 4 runs (1 to 8 atoms): 50 to 645 s each on 32 vCPUs (AMD EPYC).", "a perfect crystal, relaxed in PBEsol in VASP, 3 runs (1 to 8 atoms): 27 to 368 s each on 32 vCPUs (AMD EPYC, Intel Xeon).", "a perfect crystal, relaxed in RPBE in VASP, 3 runs (1 to 8 atoms): 27 to 439 s each on 32 vCPUs (AMD EPYC).", "a perfect crystal, relaxed in r²SCAN+rVV10 in VASP, 3 runs (1 to 8 atoms): 52 to 522 s each on 32 vCPUs (AMD EPYC).", "a reference gas, relaxed in r²SCAN in VASP, with its vibrations, 4 runs (2 to 3 atoms): 197 to 478 s each on 16 vCPUs (AMD EPYC).", "a reference gas, relaxed in PBEsol in VASP, with its vibrations, 4 runs (2 to 3 atoms): 131 to 297 s each on 16 vCPUs (AMD EPYC, Intel Xeon).", "a reference gas, relaxed in RPBE in VASP, with its vibrations, 4 runs (2 to 3 atoms): 90 to 297 s each on 16 vCPUs (AMD EPYC, Intel Xeon).", "a reference gas, relaxed in r²SCAN+rVV10 in VASP, with its vibrations, 4 runs (2 to 3 atoms): 550 to 1,448 s each on 16 vCPUs (AMD EPYC).", "single points in r²SCAN and r²SCAN+rVV10 in VASP, with Bader charges by critic2, and r²SCAN's levels on the fine mesh, 11 runs (127 to 129 atoms): 1,913 to 8,219 s each on 32 vCPUs (AMD EPYC, Intel Xeon).", "a PBEsol single point in VASP, on the coarse mesh, 11 runs (127 to 129 atoms): 715 to 1,333 s each on 16 vCPUs (AMD EPYC, Intel Xeon).", "a RPBE single point in VASP, on the coarse mesh, 11 runs (127 to 129 atoms): 866 to 1,444 s each on 16 vCPUs (AMD EPYC, Intel Xeon).", "a search for forms and paths with the learned potential PET-OMat-S 1.0, which only proposes structures (129 atoms): 1,514 s on 8 vCPUs (AMD EPYC).", "a search for forms and paths with the learned potential PET-MAD-S 1.6, which only proposes structures (129 atoms): 2,716 s on 8 vCPUs (AMD EPYC).", "the choice of the next runs, with any further paths from the learned potential PET-OMat-S 1.0, 5 runs: 2 to 5 s each on 4 vCPUs (AMD EPYC, Intel Xeon).", "a r²SCAN single point in VASP, to screen a proposed structure, 46 runs (127 to 129 atoms): 481 to 1,788 s each on 16 vCPUs (AMD EPYC, Intel Xeon).", "a r²SCAN relaxation in VASP, with the guest's force constants, 4 runs (128 to 129 atoms): 1,932 to 3,476 s each on 32 vCPUs (AMD EPYC).", "a r²SCAN search for a saddle in VASP, with the guest's force constants and a descent to its ends, 3 runs (129 atoms): 6,251 to 13,823 s each on 32 vCPUs (AMD EPYC).", "PBEsol single points in VASP, with and without spin, 5 runs (128 to 129 atoms): 1,694 to 2,624 s each on 16 vCPUs (AMD EPYC, Intel Xeon).", "a search for single sites' forms with the learned potential PET-MAD-S 1.6, which only proposes structures, 3 runs (127 atoms): 307 to 633 s each on 4 vCPUs (AMD EPYC).", "a search for single sites' forms with the learned potential PET-OMat-S 1.0, which only proposes structures, 6 runs (127 atoms): 27 to 664 s each on 4 vCPUs (AMD EPYC).", "a r²SCAN relaxation in VASP, 3 runs (127 atoms): 1,277 to 1,571 s each on 32 vCPUs (AMD EPYC, Intel Xeon).", "a search for the guest's forms at a vacancy with the learned potential PET-OMat-S 1.0, which only proposes structures, 6 runs (128 atoms): 152 to 231 s each on 8 vCPUs (AMD EPYC, Intel Xeon).", "a search for the guest's forms at a vacancy with the learned potential PET-MAD-S 1.6, which only proposes structures, 3 runs (128 atoms): 207 to 243 s each on 8 vCPUs (AMD EPYC)."]}